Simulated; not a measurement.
{"film": "amorphous InGaZnO₄", "defect": "an oxygen vacancy", "series": "Oxygen vacancies in amorphous InGaZnO₄, from site to site", "method": "Plane-wave PAW DFT in our DFT code, at the one k-point (¼, ¼, ¼) and at the film's own fixed lattice. r²SCAN found the structures, with the middle of a smooth cutoff at 330 eV in the searches and then at 540 eV. HSE06, DD-PBE0 and HISS are single points at those structures, at 510 eV. DD-PBE0 has 1/ε∞ = 0.276 of exact exchange, by the film's calculated ε∞, and HISS is a double range-separated hybrid. An even number of electrons was relaxed without spin, and then tested for a lower magnetic state in r²SCAN, but in the hybrids only at saddles with a narrow gap. \"HSE06, relaxed\" is no single point, but has each structure converged again in HSE06. At each charge DFT relaxed starting structures about the site, and for a full shell that stayed there a learned potential proposed more. The lowest form at the site was taken, which needn't be the lowest in the cell. Where hops were searched, it then settled, step by step, into any lower minimum that it reaches with its electrons kept, either over less than 0.2 eV or, if that minimum is no hop away, by a way no higher than its lowest hop. Values are for the settled form unless they say otherwise. A vacancy lies at that O site of the perfect film which is left over when all O are matched to those by the least movement, so it can move while trapped electrons stay on some of the same metals. An ionised one often settles at another site, and its main level then includes that move. Annealing, which wasn't done, would let an ionised one find lower sites and the glass close up further about it, and so raise its levels. A hop moves an O or H by over 1.5 Å to another site, or changes what an H is bonded to. It keeps any trapped electrons at every minimum and saddle on its way, and in r²SCAN has a barrier back of at least 0.15 eV. Its barrier is r²SCAN's highest saddle over the start, with no zero-point energy or correction for images. Where it has several, those within 0.1 eV of that one were tested too, and some lower ones, as where its prefactor is large. Its rate adds the waiting time over any of them that lengthens the wait by a quarter or more in some method. An untested one may still be the slowest. A rate is along that one way, and counts no time in any minimum but the start. A hop's end may fall further. A single hop may be undone, so these aren't the activation energies of diffusion. Climbing-image nudged elastic bands (NEBs) ran towards the likeliest neighbouring minima. A saddle was sought at each hump, and any that converged was relaxed down both sides, until saddles, or NEBs with no hump, joined the two ends, or a few rounds had run. The lowest hops found are given, with each sort of end in turn. Rates are from harmonic transition-state theory with quantum modes and no thermal expansion, times Skodje and Truhlar's tunnelling factor for a parabolic barrier. A prefactor is one saddle's rate divided by exp(−barrier/kT), so it includes the zero-point energy, which the barrier leaves out. Every method's rate has r²SCAN's prefactor, in which any other mode within 15 cm⁻¹ of zero counts as 15. The modes are the whole cell's, at the lower cutoff. Structures and charges are r²SCAN's. In, Ga and Zn count as bonded to O within 2.65, 2.35 and 2.5 Å, and to H within 2.45, 2.2 and 2.25. A bond to O is broken or made if it passes that by 0.15 Å on both sides. Coordinates are in Å from the O, the vacant site, the H or the middle of two H.", "film's_making": "The film is modelled by 8 cubic, periodic and stoichiometric cells of 168 atoms, with no surface and no hydrogen of their own. A learned potential cooled each from a melt, at 10 K/ps from 1,900 to 700 K, at no pressure. r²SCAN relaxed the cells to zero pressure, though a cube keeps a shear stress of about 1 GPa, and aged them: it put a vacancy (neutral, and +2) or a proton at each O, or a hydride beside each metal atom, relaxed, undid that and relaxed again, and kept any form that was over 0.04 eV lower with no O–O or metal–metal bond. A wider search can still find lower ones. A sputtered or ALD film isn't made so, and its structure may differ.", "known_errors": "At 34 sites r²SCAN's search was repeated with twice the effort and another seed. Of their 50 lowest barriers, 37 stayed within 0.05 eV. The rest moved by a median of 24%, and three several-fold, mostly as the defect began in another form. At the full cutoff and with opposite finite differences, 12 hops' r²SCAN prefactors moved by 0.08 of a decade (root mean square; 20%), but the harmonic approximation itself wasn't tested. Converged again in cells eight times as large, in r²SCAN at the lower cutoff, 61 barriers moved by 0.10 eV (root mean square; 12% of their mean), and most where the defect rearranges the film widely. Nine more had saddles whose filled level lay over r²SCAN's conduction edge or within 0.3 eV of it, and at least four of those ionised. Even with their electrons kept at the defect, the nine fell by 25% on average (17% in HSE06 at those structures), and two by over 75%. At the same structures, 31 r²SCAN barriers differed in VASP by 0.05 eV (root mean square; 6%). Against the RPA at the same structures, 36 barriers of defects with H were on average 12% lower in r²SCAN, and 7 to 8% in HSE06 and DD-PBE0, while HISS's scattered by 12%. For 24 of bare vacancies, the root mean square difference was 5% in HSE06 and DD-PBE0, 10% in r²SCAN and 14% in HISS. ", "lab_check": "We found no measured barrier or rate that is known to be this defect's, so these values are unchecked. Models of films' anneals and transistors' drift that were built on like calculations have missed their tests against measurements.", "cell": {"atoms": "In24 Ga24 Zn24 O96", "side_Å": 12.85, "film's_density_g/cm³": 5.84}, "site": "cell 7, site 140 (In2Ga), an O that was chosen at random, apart from its cell's others", "charges": [{"charge": "+2", "start": {"vacant_O_site_in_the_perfect_film": {"its_metals_(and_how_many_O_each_has)": "Ga at 1.82 Å (4 O), In at 2.10 Å (4 O), In at 2.11 Å (6 O)", "Bader_charge_e": -1.29, "electron's_potential_energy_over_the_mean_at_O_eV": 0.31}}, "search": "12 relaxations at neighbouring places, 26 NEBs and 26 saddles", "hops": [{"hop": "the vacancy moves", "saddles_on_the_way": 3, "at_the_highest": "a rearrangement on the way", "film's_change": {"furthest_move": "O by 2.90 Å", "move_over_0.5_Å": "8 O, 1 Ga, 3 In and 2 Zn", "bonds_broken": "3 In–O, 3 Ga–O and 3 Zn–O", "bonds_made": "2 In–O, 2 Ga–O and 3 Zn–O"}, "saddle": {"its_unstable_mode_moves_most": "O", "moving_O's_metals": "Ga at 1.88 Å (5 O), In at 2.26 Å (6 O)", "atoms_within_3.5_Å_of_the_moving_O_xyz": "O 0.00 0.00 0.00; Ga 1.37 -1.28 -0.19; In 1.02 1.02 1.73; Ga -0.38 1.33 -2.15; O 2.54 -0.19 0.90; Zn -2.33 1.23 0.76; O -1.87 0.31 -1.99; O 0.13 -2.39 -1.36; O -0.82 2.18 1.51; In -1.22 -1.44 2.06; Ga -1.29 -1.46 -2.03; O 0.00 -0.15 3.20; O 1.58 -2.82 0.86; O 0.03 2.95 -1.57; O 2.20 2.51 0.71; O -2.96 -0.29 1.74", "imaginary_wavenumber_cm⁻¹": 178}, "end": {"metals_about_the_emptied_site": "InGaZn"}, "end_over_the_start_eV": {"r²SCAN": -1.0, "HSE06": -1.12, "DD-PBE0": -1.13, "HISS": -1.26, "HSE06, relaxed": -1.13}, "barrier_eV": {"r²SCAN": 0.66, "HSE06": 0.67, "DD-PBE0": 0.67, "HISS": 0.67, "HSE06, relaxed": 0.67}, "barrier's_range_across_methods": {"eV": 0.01, "percent_of_their_mean": 1}, "zero-point_change_eV": 0.0, "rates": {"100 °C": {"prefactor_THz": 7.7, "log10_of_the_rate_per_second": {"r²SCAN": 3.9, "HSE06": 3.8, "DD-PBE0": 3.9, "HISS": 3.8, "HSE06, relaxed": 3.9}, "range_in_decades": 0.1}, "250 °C": {"prefactor_THz": 8.1, "log10_of_the_rate_per_second": {"r²SCAN": 6.5, "HSE06": 6.5, "DD-PBE0": 6.5, "HISS": 6.4, "HSE06, relaxed": 6.5}, "range_in_decades": 0.1}, "400 °C": {"prefactor_THz": 8.2, "log10_of_the_rate_per_second": {"r²SCAN": 8.0, "HSE06": 7.9, "DD-PBE0": 7.9, "HISS": 7.9, "HSE06, relaxed": 7.9}, "range_in_decades": 0.1}}}, {"hop": "the vacancy moves", "saddles_on_the_way": 2, "film's_change": {"furthest_move": "O by 2.23 Å", "move_over_0.5_Å": "4 O, 2 Ga, 2 In and 1 Zn", "bonds_broken": "2 In–O, 1 Ga–O and 4 Zn–O", "bonds_made": "1 In–O, 1 Ga–O and 1 Zn–O"}, "saddle": {"its_unstable_mode_moves_most": "O", "moving_O's_metals": "Ga at 1.85 Å (4 O), In at 2.08 Å (5 O)", "atoms_within_3.5_Å_of_the_moving_O_xyz": "O 0.00 0.00 0.00; Ga 0.56 -0.62 -1.65; In -0.70 1.96 -0.02; O 1.22 2.44 -0.63; Ga 2.10 -0.58 1.85; O 1.08 -2.35 -1.30; O -1.52 -2.38 1.04; O -3.11 0.02 0.07; O 1.97 0.24 -2.48; O -1.69 2.09 1.81; In -1.05 -1.36 2.79; O -0.70 -0.73 -3.16; O 3.27 -0.95 0.56; Ga -2.96 -1.83 0.00; O 1.13 -1.86 2.71", "imaginary_wavenumber_cm⁻¹": 99}, "end": {"metals_about_the_emptied_site": "InGaZn"}, "end_over_the_start_eV": {"r²SCAN": 0.52, "HSE06": 0.4, "DD-PBE0": 0.41, "HISS": 0.33, "HSE06, relaxed": 0.41}, "barrier_eV": {"r²SCAN": 0.91, "HSE06": 0.79, "DD-PBE0": 0.78, "HISS": 0.69, "HSE06, relaxed": 0.79}, "barrier's_range_across_methods": {"eV": 0.21, "percent_of_their_mean": 27}, "zero-point_change_eV": 0.02, "other_saddles_that_slow_it": [{"over_r²SCAN's_highest_eV": {"r²SCAN": -0.24, "HSE06": -0.12, "DD-PBE0": -0.12, "HISS": -0.02}, "imaginary_wavenumber_cm⁻¹": 178, "zero-point_change_eV": 0.0, "prefactor_THz": {"100 °C": 7.7, "250 °C": 8.1, "400 °C": 8.2}}], "rates": {"100 °C": {"prefactor_THz": 3.9, "log10_of_the_rate_per_second": {"r²SCAN": 0.3, "HSE06": 2.0, "DD-PBE0": 2.0, "HISS": 3.1, "HSE06, relaxed": 1.9}, "range_in_decades": 2.8}, "250 °C": {"prefactor_THz": 4.6, "log10_of_the_rate_per_second": {"r²SCAN": 3.9, "HSE06": 5.1, "DD-PBE0": 5.1, "HISS": 5.8, "HSE06, relaxed": 5.0}, "range_in_decades": 1.9}, "400 °C": {"prefactor_THz": 5.0, "log10_of_the_rate_per_second": {"r²SCAN": 5.9, "HSE06": 6.8, "DD-PBE0": 6.8, "HISS": 7.3, "HSE06, relaxed": 6.7}, "range_in_decades": 1.4}}, "notes": ["Its rates count the other saddle given too, while the barrier and the prefactor beside them are those of r²SCAN's highest alone. A height over it is from single points at both saddles, as the search left them, with spin tested only at a narrow gap. Relaxed HSE06 takes HSE06's."]}, {"hop": "the vacancy moves", "saddles_on_the_way": 2, "film's_change": {"furthest_move": "O by 3.08 Å", "move_over_0.5_Å": "9 O, 1 Ga, 3 In and 3 Zn", "bonds_broken": "6 In–O, 1 Ga–O and 3 Zn–O", "bonds_made": "3 In–O, 1 Ga–O and 2 Zn–O"}, "saddle": {"its_unstable_mode_moves_most": "O", "moving_O's_metals": "In at 2.18 Å (5 O), In at 2.31 Å (5 O), In at 2.48 Å (6 O)", "atoms_within_3.5_Å_of_the_moving_O_xyz": "O 0.00 0.00 0.00; In -2.15 0.37 -0.10; In 1.04 0.41 -2.03; In 0.26 2.39 0.61; Ga 0.70 -1.85 1.64; O 0.35 1.33 2.33; O 0.76 2.43 -1.55; O 0.48 -1.46 -2.64; O -2.43 -1.19 -1.42; O -1.75 2.55 -0.30; Ga 2.15 0.72 2.24; O 1.91 -2.52 0.49; Ga -1.11 -2.26 -2.10; O 2.49 2.15 0.96; O 1.56 -0.97 2.98", "imaginary_wavenumber_cm⁻¹": 146}, "end": {"metals_about_the_emptied_site": "In3"}, "end_over_the_start_eV": {"r²SCAN": -1.0, "HSE06": -1.13, "DD-PBE0": -1.13, "HISS": -1.21, "HSE06, relaxed": -1.16}, "barrier_eV": {"r²SCAN": 0.99, "HSE06": 0.9, "DD-PBE0": 0.91, "HISS": 0.86, "HSE06, relaxed": 0.88}, "barrier's_range_across_methods": {"eV": 0.12, "percent_of_their_mean": 14}, "zero-point_change_eV": 0.02, "rates": {"100 °C": {"prefactor_THz": 4.6, "log10_of_the_rate_per_second": {"r²SCAN": -0.7, "HSE06": 0.5, "DD-PBE0": 0.4, "HISS": 1.0, "HSE06, relaxed": 0.8}, "range_in_decades": 1.7}, "250 °C": {"prefactor_THz": 5.5, "log10_of_the_rate_per_second": {"r²SCAN": 3.2, "HSE06": 4.0, "DD-PBE0": 4.0, "HISS": 4.4, "HSE06, relaxed": 4.3}, "range_in_decades": 1.2}, "400 °C": {"prefactor_THz": 5.9, "log10_of_the_rate_per_second": {"r²SCAN": 5.4, "HSE06": 6.0, "DD-PBE0": 6.0, "HISS": 6.3, "HSE06, relaxed": 6.2}, "range_in_decades": 0.9}}}]}, {"charge": "0", "start": {"vacant_O_site_in_the_perfect_film": {"its_metals_(and_how_many_O_each_has)": "Ga at 1.82 Å (4 O), In at 2.10 Å (4 O), In at 2.11 Å (6 O)", "Bader_charge_e": -1.29, "electron's_potential_energy_over_the_mean_at_O_eV": 0.31}, "trapped_electrons": {"of_the_highest_filled_level": "Ga with 3 O has 15% (and gains 0.59 e), In with 3 O has 13% (and gains 0.56 e)", "closest_of_those_metals": "Ga–In at 2.73 Å, against 3.63 in the perfect film"}}, "search": "13 relaxations at neighbouring places, 19 NEBs and 21 saddles", "ionising": "It can give electrons to the conduction band. In r²SCAN the lowest such way found has its top 0.49 eV over the start. That is only an upper bound, and has no rate, since the band lies well over its true edge at this k-point. That way is lower than any hop that was found at this charge, so in r²SCAN it would probably ionise first.", "hops": [{"hop": "the vacancy moves", "saddles_on_the_way": 1, "film's_change": {"furthest_move": "O by 3.10 Å", "move_over_0.5_Å": "3 O, 1 In and 2 Zn", "bonds_broken": "2 In–O and 2 Zn–O", "bonds_made": "1 In–O, 2 Ga–O and 1 Zn–O"}, "saddle": {"its_unstable_mode_moves_most": "O", "moving_O's_metals": "Ga at 1.94 Å (4 O), In at 2.03 Å (4 O)", "atoms_within_3.5_Å_of_the_moving_O_xyz": "O 0.00 0.00 0.00; Ga 1.55 -0.63 -0.99; In -1.40 -1.38 -0.50; O 1.13 -2.26 -0.07; Zn 0.91 -1.61 1.84; In -0.25 1.01 -2.64; O 2.87 0.44 -0.24; O 1.25 2.60 -1.20; O -2.02 1.94 -1.76; O -1.11 3.11 0.61; In 0.89 3.22 0.75; O -3.44 -0.53 -0.38", "imaginary_wavenumber_cm⁻¹": 223}, "end": {"trapped_electrons": {"of_the_highest_filled_level": "In with 4 O has 18% (and gains 0.53 e), In with 4 O has 18% (and gains 0.59 e)", "closest_of_those_metals": "In–In at 2.73 Å, against 3.13 in the perfect film"}, "metals_about_the_emptied_site": "In2Zn"}, "end_over_the_start_eV": {"r²SCAN": -0.65, "HSE06": -0.65, "DD-PBE0": -0.65, "HISS": -0.69, "HSE06, relaxed": -0.66}, "barrier_eV": {"r²SCAN": 2.14, "HSE06": 2.42, "DD-PBE0": 2.55, "HISS": 2.9, "HSE06, relaxed": 2.43}, "barrier's_range_across_methods": {"eV": 0.76, "percent_of_their_mean": 31}, "zero-point_change_eV": -0.08, "rates": {"100 °C": {"prefactor_THz": 830.0, "log10_of_the_rate_per_second": {"DD-PBE0": -19.5, "HISS": -24.2}, "range_in_decades": 4.8}, "250 °C": {"prefactor_THz": 660.0, "log10_of_the_rate_per_second": {"DD-PBE0": -9.7, "HISS": -13.1}, "range_in_decades": 3.4}, "400 °C": {"prefactor_THz": 600.0, "log10_of_the_rate_per_second": {"DD-PBE0": -4.3, "HISS": -6.9}, "range_in_decades": 2.6}}, "notes": ["At the saddle, in r²SCAN, HSE06 and relaxed HSE06, the highest filled level lies over the conduction edge or within 0.3 eV of it, so in a larger cell the band may take its electrons."]}]}], "note_on_the_runs": "A run of rough relaxations has up to four, with the time of all and the steps of the longest.", "run_times": ["rough r²SCAN relaxations of a search, in our DFT code, 7 runs (167 atoms): 66 to 433 s each on 8 vCPUs (AMD EPYC).", "rough r²SCAN bands, with their saddles and descents, in our DFT code, 45 runs (167 atoms): 149 to 1,498 s each on 8 vCPUs (AMD EPYC).", "r²SCAN saddle search and single point, in our DFT code, 4 runs (167 atoms): 252 to 505 s each on 8 vCPUs (AMD EPYC, Intel Xeon).", "single points in HSE06, DD-PBE0, HISS, with the search for lower states, in our DFT code, 7 runs (167 atoms): 38 to 112 s each on one H200.", "HSE06 saddle search and single point, in our DFT code, 4 runs (167 atoms): 28 to 36 s each on one H200.", "r²SCAN relaxation and single point, in our DFT code, 5 runs (167 atoms): 207 to 283 s each on 8 vCPUs (AMD EPYC).", "HSE06 relaxation and single point, in our DFT code, 4 runs (167 atoms): 24 to 31 s each on one H200.", "the whole cell's rough r²SCAN force constants, by finite differences, in our DFT code, 5 runs (167 atoms): 148 to 176 s each on one H200.", "single points in HSE06, DD-PBE0, HISS, with the search for lower states, in our DFT code (167 atoms): 43 s on one H100.", "the whole cell's rough r²SCAN force constants, by finite differences, in our DFT code (167 atoms): 185 s on one H100.", "single points in r²SCAN, HSE06, DD-PBE0, HISS, with the search for lower states, in our DFT code, 2 runs (167 atoms): 46 to 59 s each on one H100."]}